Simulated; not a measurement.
{"formula": "Ti3Ni5", "space_group": "Ibam", "property": "Bader charges", "method": {"name": "r²SCAN, with Bader's analysis of the density", "program": "our DFT code", "known_error": "In our tests on over 100 crystals, our DFT code's and VASP's mean charges of an element differed by 0.01 e in the median, and by about 0.3 e at most, in perchlorates, where our DFT code's match a calculation with all the electrons."}, "notes": ["Sites are numbered by element in the order of the structure's list, and are given only where an element's atoms differ by 0.05 e or more.", "A Bader charge is not an oxidation state: in a salt it's usually smaller, and in an alloy it also counts how the atoms share the space.", "Our own script averages the atoms' charges, and gives any maximum of the density on a bond between two like atoms of a non-metal or metalloid to those atoms.", "Electrons between the atoms, as in an electride, count as an atom's unless the density has a maximum there."], "values": {"mean_charges_e": {"Ti": 1.36, "Ni": -0.82}, "charges_of_unlike_sites_e": {"Ti1": 1.33, "Ti2": 1.38, "Ni1": -0.81, "Ni2": -0.7, "Ni3": -0.94}, "mean_basin_volumes_Å3": {"Ti": 9.5, "Ni": 14.1}}, "structure": {"cell": {"a": 5.04, "b": 10.153, "c": 7.748}, "sites": [["Ti", "4a", 0, 0, 0.25], ["Ti", "8j", 0.2031, 0.3537, 0], ["Ni", "4b", 0.5, 0, 0.25], ["Ni", "8g", 0, 0.2497, 0.25], ["Ni", "8j", 0.2142, 0.1078, 0]], "relaxed_in": "r²SCAN", "starting_structure": "a guess, made by putting other elements into another crystal's structure, and relaxing or resizing it with learned potentials"}, "ground_state": {"method": "r²SCAN", "program": "our DFT code", "energy_above_hull_meV_per_atom": 42, "magnetic_order": "none"}, "notes_on_the_results": {"notes": ["The remaining notes are on the crystal's structure and ground state.", "Another structure of this formula, one built by analogy with a form of Ti₃Pd₅, in space group P4/mmm, lies 11 meV per atom below the crystal."]}, "run_times": {"this_property": ["Our DFT code, r²SCAN single point with Bader charges (16 atoms, 540 k-points): 43 s on 16 vCPUs (Intel Xeon)."]}}